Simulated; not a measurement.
{"formula": "Ca2Nb2O7", "space_group": "Cmc2_1", "property": "orbital make-up of the electronic states", "method": {"name": "r²SCAN, with Löwdin's projections of the states", "program": "our DFT code", "known_error": "In our tests on 61 crystals, our DFT code and VASP agreed within 0.05 eV on a centre and 1 point on a share nine times in ten, but another choice of orbitals often changes a share by 10 to 60% of itself, and typically moves a centre by 0.1 eV, or by 0.3 for an early metal's d and 0.7 for a metal's p."}, "notes": ["Our DFT code projects the states on free atoms' orbitals, made orthogonal by Löwdin's method, and our own script averages over energy, so counts and shares are approximate.", "A shell's centre is the mean energy of the middle 80% of its filled states, over all its element's atoms, and its marks are the means around their 10% and 90% points. Its count includes its share of the bonds, so a formally empty shell has one too.", "What a shell has below the lowest energy that is counted, as in the 2s bands of N, O and F, is left out, so its count can be short.", "Energies are from the valence-band top, and states are counted down to −12 eV. A shell may have gaps between its marks, so its centre is a mean and needn't be a level. Weight in a distant band can pull a mark far out, and the centre too.", "The shares of the highest filled and the lowest empty state are means over any states that are degenerate with them. Those within 0.3 eV can differ, since a flatter band nearby can outweigh that state.", "The rest of the states lies in shells that aren't named, such as most elements' outer s, or in no orbital, as between the atoms. Most metals' empty p shells aren't projected on, so their neighbours' counts and shares take in part of that weight.", "The empty d shell of Ca is projected on for the shares, and not for the counts.", "The d shell of Ca is wide enough to take in part of the neighbours' states, so its weight in the filled states can be too high.", "The remaining notes are on the crystal's structure and ground state.", "In a wide-gap oxide of Ti, V, Nb, Ta, Mo or W, the gap in r²SCAN is typically 0 to 15% below the measured edge of absorption, by our tests."], "values": {"filled_shells": {"Nb 4d": {"electrons_per_atom": 2.6, "centre_eV": -3.48, "lower_mark_eV": -4.7, "upper_mark_eV": -1.8}, "O 2p": {"electrons_per_atom": 5.0, "centre_eV": -2.01, "lower_mark_eV": -4.2, "upper_mark_eV": -0.5}}, "shares_within_0.3_eV_of_the_valence_band_top_percent": {"O 2p": 97, "Ca 3d": 1, "Nb 4d": 1, "the rest": 1}, "shares_within_0.3_eV_of_the_conduction_band_bottom_percent": {"Nb 4d": 79, "O 2p": 16, "Ca 3d": 3, "the rest": 2}, "shares_of_the_highest_filled_state_percent": {"O 2p": 98, "Ca 3d": 1, "Nb 4d": 1, "the rest": 1}, "shares_of_the_lowest_empty_state_percent": {"Nb 4d": 80, "O 2p": 14, "Ca 3d": 5, "the rest": 1}}, "structure": {"cell": {"a": 3.879, "b": 26.363, "c": 5.594}, "sites": [["Ca", "4a", 0, 0.0505, 0], ["Ca", "4a", 0, 0.2127, 0.4448], ["Nb", "4a", 0, 0.3388, 0.4875], ["Nb", "4a", 0, 0.4415, 0.0109], ["O", "4a", 0, 0.0452, 0.5534], ["O", "4a", 0, 0.1485, 0.0271], ["O", "4a", 0, 0.2829, 0.6988], ["O", "4a", 0, 0.3007, 0.2139], ["O", "4a", 0, 0.3839, 0.8358], ["O", "4a", 0, 0.4111, 0.339], ["O", "4a", 0, 0.4858, 0.735]], "relaxed_in": "r²SCAN", "starting_structure": "a guess, made by putting other elements into another crystal's structure, and relaxing or resizing it with learned potentials"}, "ground_state": {"method": "r²SCAN", "program": "our DFT code", "energy_above_hull_meV_per_atom": 22, "magnetic_order": "none"}, "notes_on_the_results": {"notes": ["The remaining notes are on the crystal's structure and ground state.", "The crystal lies 22 meV per atom above another structure of this formula, in space group Pna2_1."]}, "run_times": {"this_property": ["Our DFT code, r²SCAN single point with density of states, 2 runs (22 atoms, 245 k-points, 2,250-point k-mesh for the density of states): 2.4 to 3.1 min each on 16 vCPUs (AMD EPYC).", "Of these, the runs added for the analysis of the shells (methods run: r²SCAN) used 38 vCPU-minutes.", "Of these, the runs added for the analysis of the band edges (methods run: r²SCAN) used 50 vCPU-minutes.", "A calculation may also rest on runs that weren't added for it."]}}